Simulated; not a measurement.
{"series": "Thermal ALD from MoCl5 and Si3H8", "what_changes": "the film or its face", "about": "These values are gathered from the members' own records, and the series may have further members that aren't given here. A pair of members is compared in the methods that have both. The methods disagree on it if two put it in opposite orders, each by more than any stated margin, and it's otherwise too close to tell if one is within that margin. Signs are counted likewise. A percentage is null where the mean size is within the margin. Agreement between methods doesn't show that they're right.", "quantities": [{"quantity": "the width of the film's window of self-limited growth up to 400 °C, in K (25 for each temperature in it)", "methods_and_checks": ["Our own mean-field simulations of thermal ALD on one face of the film, every 25 °C from 50 to 650 °C, with rate constants from plane-wave DFT: rev-vdW-DF2's structures and vibrations, and each functional's single points. Doses are 10 Pa of the precursor for 2 s and 100 Pa of each co-reactant for 10 s. optB88-vdW is close kin to rev-vdW-DF2, and RPBE has no dispersion, which can give a molecule a false barrier to landing. The model has only the film's own surface and buries free carbon only where a quantity says so, so it can miss the decomposition that ends a real window. It assumes that by-products never return, so that an uphill cycle can run, that a dose of Si or B limits itself, and that just one layer of a compound film can react in a cycle, and mixes freely. It also assumes that H and a co-reactant's own species don't crowd the precursor's, though in DFT's layers they do. Many windows rest on that, so a note gives rev-vdW-DF2's value with shared crowding where it differs. Each cycle has its own list of steps, whose choice can change a carbon-bearing precursor's growth hundreds of times, and decide whether there is any. A full layer can jam, since a step's products need their whole size in it, which can give a false lack of growth. Growth can be very sensitive to those sizes: making one residue 7% smaller cut one cycle's a hundredfold, and giving fragments that differ only in H their own sizes, in place of one, moved some onsets by over 200 K, in several functionals alike. Growth counts as the film's where it's near its composition, the precursor doesn't go on depositing with its residues, and no one foreign solid stays favoured, with over one atom a nm² of its foreign elements on the face, through all the doses (in unlimited growth, the precursor's) of the last cycle, or of most of the last ones where they swing. One usually is after some dose, so a real film may be impure. Growth doesn't count as self-limited where a longer dose of the precursor, or of a co-reactant with Al or Zn, was found to raise the deposit steeply, to several layers. All four functionals put every checked deposition from a halide, a carbonyl or RuO4 too far uphill, by about half of its enthalpy's mean size, so a lack of growth, or etching, may be false even where they agree. This model missed our pass mark against published processes (70% of each outcome right, and temperatures within 50 K, better than guessing their median and 75% in order). So did an earlier version, whose cases guided its changes. It ran at its own doses, on flat faces, and is fitted to no case, but wasn't built blind to any. Growth counted, self-limited or not, at any temperature that the paper tried, unless one foreign solid stayed favoured. The figures are rev-vdW-DF2's. Its new cases are too few for a pass. Of 6 processes that grew the metal, it grew it in 3, but all of those are just old cases with one more dose. In 6 that grew an oxide or a nitride, it grew no metal, but nothing else either. For 7 precursors, its temperatures of decomposition were a mean 219 K from the published ones (42% of the absolute temperature; +162 K with its sign), or 120 K (23%; +40 K) if their carbon can become graphite, against 85 K for guessing their median. Many of the published ones are only upper bounds, and one is disputed. On the old cases, which are no test of the changes, it grew the metal in 19 of the 24 that did (RPBE in 4, and rev-vdW-DF2 in 2 if every adsorbate crowds every other), and wrongly in 3 of the 11 that didn't. It was off by 78 K (16%; +58 K) in 18 lowest reported temperatures of growth, against 47 K for guessing, and by 267 K (50%; +255 K) in 8 of decomposition, or 126 K (24%; +37 K) with graphite, against 86 K. Temperatures outside 50 to 650 °C count as those ends, and without graphite 9 of the 15 precursors didn't decompose below 650 °C. Most of the processes that grew the metal burn the ligands of Ru, Rh or Ir, and none confirms the model's growth from a chloride, or of a silicide or an aluminide. The model also missed our pass mark on published processes for Co, Cu, Ni, Pt, W and four nitrides, with no silicide or aluminide among them. They were listed beforehand, but the model was then changed after runs on closely related cycles, and a few weren't calculated. In rev-vdW-DF2 it grew the metal in 13 of 15 that did (7 if every adsorbate crowds every other, and 4 in RPBE), though two of those were only a Cu precursor's own decomposition. The count stayed at 13 until more of nitrogen's steps were added, which made it 14, but that came after these results had been seen, so the gain is no test. It grew the metal in just 2 of 12 more that had been set aside as poorer tests. It grew a conducting nitride in 2 of 10 that did, and only from 450 °C. Of 28 that gave an oxide, another nitride or nothing, it wrongly grew the conductor in 11 (4 with that crowding), and nothing in 14. With O₂ or O₃ as the only co-reactant, all 12 processes of Co, Cu, Ni and W really gave oxides, but it gave the metal in 7. It was off by a mean 122 K (23% of the absolute temperature; +89 K with its sign) in 11 lowest reported temperatures of growth, most of all on the nitrides, against 79 K for guessing their median. In 11 temperatures of decomposition, many only bounds and none on Cu or Ni, it was off by 264 K (51%; +264 K), or 135 K (26%; +84 K) with graphite, against 66 K. Those figures count as 650 °C the 2 that didn't grow below that, and the 7 that didn't decompose (1 with graphite)."], "members": [{"member": "Mo₃Si(110)", "note": "MoCl4 leaves as fast as its vapour pressure in the model allows at 75 °C in optB88-vdW. That rate is an upper bound, and the pressure can be several powers of ten off, so any etching, onset or end of growth there is unsure. In rev-vdW-DF2 at 50 to 400 °C a dose converts or removes nearly all of the main solid in the one layer within reach, so with a deeper reach it might go on.", "rev-vdW-DF2": 0.0, "r²SCAN+rVV10": 0.0, "optB88-vdW": 0.0, "RPBE": 0.0}, {"member": "Mo₅Si₃(110)", "note": "In rev-vdW-DF2 at 200 to 400 °C a dose converts or removes nearly all of the main solid in the one layer within reach, so with a deeper reach it might go on.", "rev-vdW-DF2": 0.0, "r²SCAN+rVV10": 0.0, "optB88-vdW": 0.0, "RPBE": 0.0}, {"member": "hexagonal MoSi₂(10-11)", "note": "MoCl4 leaves as fast as its vapour pressure in the model allows at 75 °C in optB88-vdW. That rate is an upper bound, and the pressure can be several powers of ten off, so any etching, onset or end of growth there is unsure. In rev-vdW-DF2 at 75 to 400 °C a dose converts or removes nearly all of the main solid in the one layer within reach, so with a deeper reach it might go on. Near or below the simulated amounts of Cl*, DFT's layers rebuild the face or react, so their saturation is unsure, and a real face may go on reacting.", "rev-vdW-DF2": 0.0, "r²SCAN+rVV10": 0.0, "optB88-vdW": 0.0, "RPBE": 0.0}, {"member": "tetragonal MoSi₂(110)", "note": "With shared crowding, 225 K. At 375 °C rev-vdW-DF2 favours solid MoCl2 after MoCl5, by 0.45 eV an atom. The model keeps such atoms on top, for another dose to remove, so a real film may be less pure, or that solid. MoCl4 leaves as fast as its vapour pressure in the model allows at 50 to 75 °C in optB88-vdW. That rate is an upper bound, and the pressure can be several powers of ten off, so any etching, onset or end of growth there is unsure. Up to 400 °C the film is etched as MoCl4 in only some functionals (375 to 400 °C in RPBE), so that may be their error. In rev-vdW-DF2 at 100 to 400 °C a dose converts or removes nearly all of the main solid in the one layer within reach, so with a deeper reach it might go on.", "rev-vdW-DF2": 100.0, "r²SCAN+rVV10": 0.0, "optB88-vdW": 100.0, "RPBE": 0.0}, {"member": "tetragonal MoSi₂(112)", "note": "In rev-vdW-DF2 at 200 to 400 °C a dose converts or removes nearly all of the main solid in the one layer within reach, so with a deeper reach it might go on. Near or below the simulated amounts of Cl* and Si*, DFT's layers rebuild the face or react, so their saturation is unsure, and a real face may go on reacting.", "rev-vdW-DF2": 0.0, "r²SCAN+rVV10": 0.0, "optB88-vdW": 0.0, "RPBE": 0.0}], "agreement": {"margin": 25.0, "all methods but RPBE": {"on_each_member's_sign": {"agree": 0, "disagree": 0, "too_close_to_tell": 5}, "on_each_pair's_order": {"agree": 0, "disagree": 0, "too_close_to_tell": 10}}, "all methods": {"on_each_member's_sign": {"agree": 0, "disagree": 0, "too_close_to_tell": 5}, "on_each_pair's_order": {"agree": 0, "disagree": 0, "too_close_to_tell": 10}}, "r²SCAN+rVV10 against rev-vdW-DF2": {"on_each_member's_sign": {"agree": 0, "disagree": 0, "too_close_to_tell": 5}, "on_each_pair's_order": {"agree": 0, "disagree": 0, "too_close_to_tell": 10}, "mean_difference": -20.0, "mean_absolute_difference_as_percent_of_the_mean_size": null, "mean_absolute_difference_in_changes_between_members_as_percent_of_their_mean_size": 100.0}, "optB88-vdW against rev-vdW-DF2": {"on_each_member's_sign": {"agree": 1, "disagree": 0, "too_close_to_tell": 4}, "on_each_pair's_order": {"agree": 4, "disagree": 0, "too_close_to_tell": 6}, "mean_difference": 0.0, "mean_absolute_difference_as_percent_of_the_mean_size": null, "mean_absolute_difference_in_changes_between_members_as_percent_of_their_mean_size": 0.0}, "RPBE against rev-vdW-DF2": {"on_each_member's_sign": {"agree": 0, "disagree": 0, "too_close_to_tell": 5}, "on_each_pair's_order": {"agree": 0, "disagree": 0, "too_close_to_tell": 10}, "mean_difference": -20.0, "mean_absolute_difference_as_percent_of_the_mean_size": null, "mean_absolute_difference_in_changes_between_members_as_percent_of_their_mean_size": 100.0}}}]}